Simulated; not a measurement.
{"series": "Selective deposition: MoCl₅ [molybdenum pentachloride] on a layer of each inhibitor on bare NiAl(110)", "what_changes": "the inhibitor", "about": "These values are gathered from the members' own records, and the series may have further members that aren't given here. A pair of members is compared in the methods that have both. The methods disagree on it if two put it in opposite orders, each by more than any stated margin, and it's otherwise too close to tell if one is within that margin. Signs are counted likewise. A percentage is null where the mean size is within the margin. Agreement between methods doesn't show that they're right.", "quantities": [{"quantity": "the whole precursor's adsorption energy on the full layer, in eV", "methods_and_checks": ["Plane-wave PAW DFT on slabs in the DFT code. Learned potentials proposed the structures, r²SCAN+rVV10 converged them, and any other method is a single point on those. Energies have no zero-point terms. Each member has the fastest of its searched reactions, by transition-state theory at 250 °C and 10 Pa, so the sort can change along the series. A product can fall back until its by-product leaves, or until a further step uses it up, which is assumed to take a second. An H atom that splits off an arriving molecule on a metal is assumed not to return. The layer is one packing in a small periodic cell, on an ideal slab, and a missing molecule repeats in every cell. A real layer has a range of gaps, and boundaries and dirt, and can spread aside to make room. A co-reactant can also change it, as by hydrolysing a silane's remaining ligands. So these numbers don't say whether a real film grows. No barrier in a layer has been checked against a measurement. Forty cases on layers were searched again, from another seed and with twice the effort. In r²SCAN+rVV10, 76 bound states moved by 0.06 eV on average (5% of the binding), and three were lower by 0.2 to 0.9 eV. 126 reactions' tops moved by 0.15 eV (13% of their mean distance from the gas's level): 12 were lower by 0.2 to 1.3 eV, and 14 higher by 0.2 to 1.0. So the fastest rate at 250 °C moved over a hundredfold on 17 of 75 faces. Both searches share their potentials and their rules for sites, and can miss the same path. These are calculated steps on ideal slabs, and no forecast of whether or where a film grows, even where the methods agree. A rule that we built on such steps called 22 of 50 published cases of selective deposition rightly (44%), where always saying “no selectivity” gets 25."], "members": [{"member": "BuSH [butanethiol]", "note": "It's held by a transfer of charge, with no bond, and so this depends on its coverage.", "r²SCAN+rVV10": -1.27, "rev-vdW-DF2": -1.04, "optB88-vdW": -1.27}, {"member": "aniline", "note": "It's held by a transfer of charge, with no bond, and so this depends on its coverage.", "r²SCAN+rVV10": -1.05, "rev-vdW-DF2": -0.75, "optB88-vdW": -0.91}], "agreement": {"margin": 0.1, "all methods": {"on_each_member's_sign": {"agree": 2, "disagree": 0}, "on_each_pair's_order": {"agree": 1, "disagree": 0}}, "rev-vdW-DF2 against r²SCAN+rVV10": {"on_each_member's_sign": {"agree": 2, "disagree": 0}, "on_each_pair's_order": {"agree": 1, "disagree": 0}, "mean_difference": 0.265, "mean_absolute_difference_as_percent_of_the_mean_size": 22.8, "mean_absolute_difference_in_changes_between_members_as_percent_of_their_mean_size": 31.8}, "optB88-vdW against r²SCAN+rVV10": {"on_each_member's_sign": {"agree": 2, "disagree": 0}, "on_each_pair's_order": {"agree": 1, "disagree": 0}, "mean_difference": 0.07, "mean_absolute_difference_as_percent_of_the_mean_size": 6.0, "mean_absolute_difference_in_changes_between_members_as_percent_of_their_mean_size": 63.6}}}, {"quantity": "the energy of the fastest reaction's top on the full layer, from the reactants, in eV", "methods_and_checks": ["Plane-wave PAW DFT on slabs in the DFT code. Learned potentials proposed the structures, r²SCAN+rVV10 converged them, and any other method is a single point on those. Energies have no zero-point terms. Each member has the fastest of its searched reactions, by transition-state theory at 250 °C and 10 Pa, so the sort can change along the series. A product can fall back until its by-product leaves, or until a further step uses it up, which is assumed to take a second. An H atom that splits off an arriving molecule on a metal is assumed not to return. The layer is one packing in a small periodic cell, on an ideal slab, and a missing molecule repeats in every cell. A real layer has a range of gaps, and boundaries and dirt, and can spread aside to make room. A co-reactant can also change it, as by hydrolysing a silane's remaining ligands. So these numbers don't say whether a real film grows. No barrier in a layer has been checked against a measurement. Forty cases on layers were searched again, from another seed and with twice the effort. In r²SCAN+rVV10, 76 bound states moved by 0.06 eV on average (5% of the binding), and three were lower by 0.2 to 0.9 eV. 126 reactions' tops moved by 0.15 eV (13% of their mean distance from the gas's level): 12 were lower by 0.2 to 1.3 eV, and 14 higher by 0.2 to 1.0. So the fastest rate at 250 °C moved over a hundredfold on 17 of 75 faces. Both searches share their potentials and their rules for sites, and can miss the same path. These are calculated steps on ideal slabs, and no forecast of whether or where a film grows, even where the methods agree. A rule that we built on such steps called 22 of 50 published cases of selective deposition rightly (44%), where always saying “no selectivity” gets 25."], "members": [{"member": "BuSH [butanethiol]", "note": "[C₄H₉S]* + MoCl₅ → Cl* + [C₄H₉S]MoCl₄, where the inhibitor's group is in square brackets. Its top is a constrained structure, and no saddle. Somewhere on its path other bonds changed too, or an inhibitor was pushed up.", "rev-vdW-DF2": 1.27, "optB88-vdW": 0.94}, {"member": "aniline", "note": "[C₆H₆N]* + MoCl₅ → Cl* + [C₆H₆N]MoCl₄, where the inhibitor's group is in square brackets, and the product has changes beyond this equation (with all the products on the surface, 1 more Cl parted from the Mo). Its top is a constrained structure, and no saddle. Somewhere on its path other bonds changed too, or an inhibitor was pushed up.", "r²SCAN+rVV10": 0.89, "rev-vdW-DF2": 1.33, "optB88-vdW": 1.07}]}, {"quantity": "the whole precursor's adsorption energy on the layer with one molecule missing, in eV", "methods_and_checks": ["Plane-wave PAW DFT on slabs in the DFT code. Learned potentials proposed the structures, r²SCAN+rVV10 converged them, and any other method is a single point on those. Energies have no zero-point terms. Each member has the fastest of its searched reactions, by transition-state theory at 250 °C and 10 Pa, so the sort can change along the series. A product can fall back until its by-product leaves, or until a further step uses it up, which is assumed to take a second. An H atom that splits off an arriving molecule on a metal is assumed not to return. The layer is one packing in a small periodic cell, on an ideal slab, and a missing molecule repeats in every cell. A real layer has a range of gaps, and boundaries and dirt, and can spread aside to make room. A co-reactant can also change it, as by hydrolysing a silane's remaining ligands. So these numbers don't say whether a real film grows. No barrier in a layer has been checked against a measurement. Forty cases on layers were searched again, from another seed and with twice the effort. In r²SCAN+rVV10, 76 bound states moved by 0.06 eV on average (5% of the binding), and three were lower by 0.2 to 0.9 eV. 126 reactions' tops moved by 0.15 eV (13% of their mean distance from the gas's level): 12 were lower by 0.2 to 1.3 eV, and 14 higher by 0.2 to 1.0. So the fastest rate at 250 °C moved over a hundredfold on 17 of 75 faces. Both searches share their potentials and their rules for sites, and can miss the same path. These are calculated steps on ideal slabs, and no forecast of whether or where a film grows, even where the methods agree. A rule that we built on such steps called 22 of 50 published cases of selective deposition rightly (44%), where always saying “no selectivity” gets 25."], "members": [{"member": "BuSH [butanethiol]", "note": "It's held by a transfer of charge, with no bond, and so this depends on its coverage.", "r²SCAN+rVV10": -1.68, "rev-vdW-DF2": -1.32, "optB88-vdW": -1.61}, {"member": "aniline", "r²SCAN+rVV10": -2.65, "rev-vdW-DF2": -2.07, "optB88-vdW": -2.26}], "agreement": {"margin": 0.1, "all methods": {"on_each_member's_sign": {"agree": 2, "disagree": 0}, "on_each_pair's_order": {"agree": 1, "disagree": 0}}, "rev-vdW-DF2 against r²SCAN+rVV10": {"on_each_member's_sign": {"agree": 2, "disagree": 0}, "on_each_pair's_order": {"agree": 1, "disagree": 0}, "mean_difference": 0.47, "mean_absolute_difference_as_percent_of_the_mean_size": 21.7, "mean_absolute_difference_in_changes_between_members_as_percent_of_their_mean_size": 22.7}, "optB88-vdW against r²SCAN+rVV10": {"on_each_member's_sign": {"agree": 2, "disagree": 0}, "on_each_pair's_order": {"agree": 1, "disagree": 0}, "mean_difference": 0.23, "mean_absolute_difference_as_percent_of_the_mean_size": 10.6, "mean_absolute_difference_in_changes_between_members_as_percent_of_their_mean_size": 33.0}}}]}